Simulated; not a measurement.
{"formula": "Ba3Au2Al9", "space_group": "Immm", "property": "orbital make-up of the electronic states", "method": {"name": "r²SCAN, with Löwdin's projections of the states", "program": "our DFT code", "known_error": "In our tests on 61 crystals, our DFT code and VASP agreed within 0.05 eV on a centre and 1 point on a share nine times in ten, but another choice of orbitals often changes a share by 10 to 60% of itself, and typically moves a centre by 0.1 eV, or by 0.3 for an early metal's d and 0.7 for a metal's p."}, "notes": ["Our DFT code projects the states on free atoms' orbitals, made orthogonal by Löwdin's method, and our own script averages over energy, so counts and shares are approximate.", "A shell's centre is the mean energy of the middle 80% of its filled states, over all its element's atoms, and its marks are the means around their 10% and 90% points. Its count includes its share of the bonds, so a formally empty shell has one too.", "Energies are from the Fermi level, and states are counted down to −12 eV, or −17 for Ba 5p and Al 3p. A shell may have gaps between its marks, so its centre is a mean and needn't be a level. Weight in a distant band can pull a mark far out, and the centre too.", "Densities of states are of both spins, and are converged to about 5%, except beside narrow peaks and in dips. Those at the Fermi level are averaged over about 0.1 eV, so beside a steep edge they take in its tail.", "The rest of the states lies in shells that aren't named, such as most elements' outer s, or in no orbital, as between the atoms. Most metals' empty p shells aren't projected on, so their neighbours' counts and shares take in part of that weight.", "The empty d shell of Ba is projected on for the shares, and not for the counts.", "The d shell of Ba is wide enough to take in part of the neighbours' states, so its weight at the Fermi level can be too high.", "These states are calculated without spin–orbit coupling, which would split Au 5d and Ba 5p."], "caution": "The crystal's structure or ground state is in some doubt; see the notes after the results.", "structure": {"cell": {"a": 4.413, "b": 12.008, "c": 12.854}, "sites": [["Ba", "2a", 0, 0, 0], ["Ba", "4i", 0, 0, 0.2972], ["Au", "4h", 0, 0.2241, 0.5], ["Al", "2d", 0.5, 0, 0.5], ["Al", "8l", 0, 0.302, 0.1083], ["Al", "8l", 0, 0.3095, 0.314]], "relaxed_in": "r²SCAN", "starting_structure": "a guess, made by putting other elements into a known structure and scaling its cell"}, "values": {"filled_shells": {"Ba 5p": {"electrons_per_atom": 5.9, "centre_eV": -13.86, "lower_mark_eV": -14.8, "upper_mark_eV": -12.8}, "Au 5d": {"electrons_per_atom": 9.6, "centre_eV": -5.85, "lower_mark_eV": -7.0, "upper_mark_eV": -4.5}, "Al 3p": {"electrons_per_atom": 2.5, "centre_eV": -3.16, "lower_mark_eV": -7.8, "upper_mark_eV": -0.7}}, "states_at_the_fermi_level_per_eV_per_atom": 0.27, "mean_states_per_eV_per_atom_in_ranges_from_the_fermi_level": {"−1.5 to 0 eV": 0.41, "−0.3 to 0 eV": 0.27, "0 to 0.3 eV": 0.35, "0 to 1.5 eV": 0.46}, "shares_at_the_fermi_level_percent": {"Al 3p": 45, "Ba 5d": 33, "Au 5d": 3, "the rest": 19}, "states_at_the_fermi_level_per_eV_per_atom_of_its_element": {"Ba 5d": 0.41, "Au 5d": 0.054, "Al 3p": 0.19}}, "ground_state": {"method": "r²SCAN", "program": "our DFT code", "energy_above_hull_meV_per_atom": 104, "magnetic_order": "none"}, "notes_on_the_results": {"notes": ["Within 1.5 eV of the Fermi level the density of states, per eV and atom and averaged over about 0.1 eV, is highest (0.62) at −1.45 eV. It stays above half of that from −2.43 to −0.23 eV, which reaches beyond those 1.5 eV. Within 1.5 eV of the Fermi level it is lowest (0.26) at −0.10 eV.", "The remaining notes are on the crystal's structure and ground state.", "The crystal's relaxation moved far from the starting structure."]}, "run_times": {"this_property": ["Our DFT code, r²SCAN single point with density of states, 2 runs (14 atoms, 9×9×9 k-mesh, 16×16×16 k-mesh for the density of states): 85 s to 1.7 min each on 16 vCPUs (AMD EPYC).", "Of these, the runs added for the analysis of the shells (methods run: r²SCAN) used 23 vCPU-minutes.", "Of these, the runs added for the analysis of the Fermi level (methods run: r²SCAN) used 27 vCPU-minutes.", "A calculation may also rest on runs that weren't added for it."]}}